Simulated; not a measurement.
{"reaction": "ScBr3 + SiH2Cl2 → ScBr2Cl + SiH2BrCl", "what": "Exchange of ligands in the gas: Br on Sc changes places with Cl on the Si of SiH2Cl2.", "about": "One reaction of two uncharged molecules in the gas. The first is a precursor for atomic layer or chemical vapour deposition, a fragment of one or the product of its earlier exchanges, and the other a co-reactant, etchant, by-product or radical that it may meet. Such reactions run where doses overlap, and are only analogues of those on a surface. The reaction was listed by rule, so the same pair may react faster in another way, and its molecules may never have been made. Each is taken as a monomer, though some, such as BH3 and many of Al's, dimerise. Formulas show which atoms are joined, and no multiple bonds.", "method": {"program": "PySCF 2.15.1, in Gaussian basis sets with density fitting. Elements beyond Kr have scalar-relativistic core potentials, and lighter ones no relativity.", "search": "The learned potential OrbMol-v2 searched each molecule's shapes, conformers and spins. It sought the path from random guesses with the bonds half made, and by drawing the free molecules together, and followed each saddle down on both sides. Isomers of one complex are taken to interconvert freely.", "structures": "The lowest few forms of each molecule and the lowest path's saddles were relaxed in ωB97X-D3(BJ), in def2-TZVP with def2-SVP on C and H. So were that path's intermediates, and the reactants' complex and the deepest one where the potential binds them by over 34 kJ/mol, in one whole spin. That functional also gave the harmonic vibrations (by finite differences), the dipoles, the Mayer bond orders and the Hirshfeld charges, whose free atoms are spherical, spin-restricted Hartree–Fock ones.", "energies": "Single points on those structures in def2-TZVPD, with no counterpoise correction. ωB97M-V is the main method, and each molecule has the spin that is lowest in it. Open shells are unrestricted, and so is a singlet saddle, pair's complex or molecule with a partly filled d shell, where ωB97X-D3(BJ) finds that lower. Those states were tested for stability only in that functional, from which the others start. The d⁰ molecules of Cr, Ru and Os were tested too, unless a doubt says otherwise, but are taken as open shells only where all four functionals prefer that by 8 kJ/mol or more, since exact exchange favours it. Other singlet molecules are restricted and untested. r²SCAN has no exact exchange, and usually puts barriers too low. Spin–orbit coupling is left out, but for the levels of free O, OH and halogen atoms, which are from separate first-order PBE0 runs in our DFT code.", "CCSD(T)": "On restricted Hartree–Fock orbitals with a frozen core, in def2-TZVPP, plus MP2's change on going to def2-QZVPP. It isn't extrapolated to a complete basis. Transition metals' outer s and p shells, and the d shells of Ga to Br and In to I, are correlated in these valence bases with no counterpoise correction, which overbinds their saddles and complexes (by up to 26 kJ/mol, or 39%, in a few tests in MP2).", "thermal_terms": "Ideal gases at 1 bar, of rigid rotors with unscaled harmonic vibrations, each in one conformer. The entropy of modes under about 100 cm⁻¹ is damped by Grimme's formula. All the methods share these terms.", "rates": "Transition-state theory from the free reactants over each saddle, with Eckart's tunnelling. That is in series with their meeting, as hard spheres 5 Å across, and with the products' parting, by detailed balance with such a meeting (or for a single product, with its falling apart at kT/h). They're forward rates, in the limit of high pressure, with any complex in a steady state. An error of 10 kJ/mol changes one eightfold at 300 °C. The shared entropies' error can be tenfold too, and isn't in the spread."}, "known_errors": ["Against measurements on small molecules, ωB97M-V missed three of our five marks. Its reaction enthalpies are off by 7 kJ/mol on average (8%) in 27 cases with no transition metal, which passed, and by 20 (24%) in 14 with one, which missed. Its 16 rates of abstraction are off threefold on average, which passed. Its 12 other rates are off twentyfold, and their changes between like cases by 106%, which missed. The worst are its only two of transition metals: Ti(NMe2)4 with NH3 is ten million times too slow, for no known reason, and Fe(CO)4 with H2, which changes spin, 20,000 times too fast. Its 20 activation energies are off by 7 kJ/mol (42%), which missed. In that order CCSD(T), which lacks that Ti case, is off by 6%, 16%, elevenfold, eightfold and 21%. Four more cases have no calculated rate. Nearly all the rates are of silanes and germanes, and none is of Mo, W, Ru, Rh or Ir, nor of an exchange between centres, a silylation, an addition to an oxo or a transfer of O.", "In 47 random cases with a rate, most of them small, a separate search from other random starts gave one over ten times higher in 1 (2%), by 300,000 times, and over ten times lower in 2.", "DFT refines only the potential's lowest saddle for a stage, unless that fails. "], "molecules": {"ScBr3": {"spin": "singlet", "reacting_bonds": ["Sc–Br 2.41 Å, order 1.12"], "charges_e": ["Sc +0.59"], "dipole_D": 0.01, "symmetry_number": 6}, "SiH2Cl2": {"spin": "singlet", "reacting_bonds": ["Si–Cl 2.04 Å, order 1.18"], "charges_e": ["Si +0.35"], "dipole_D": 1.23, "symmetry_number": 2}, "ScBr2Cl": {"spin": "singlet", "reacting_bonds": ["Sc–Cl 2.26 Å, order 1.11"], "charges_e": ["Sc +0.63"], "dipole_D": 0.03, "symmetry_number": 2}, "SiH2BrCl": {"spin": "singlet", "reacting_bonds": ["Si–Br 2.20 Å, order 1.18"], "charges_e": ["Si +0.33"], "dipole_D": 1.2, "symmetry_number": 1}}, "reaction_enthalpy_at_298_K_kJ_mol": {"ωB97M-V": 5.5, "PW6B95-D3(BJ)": 6.1, "PBE0-D3(BJ)": 5.2, "r²SCAN-D4": 6.1, "CCSD(T)": 7.1, "range": "1.9 kJ/mol, of values near zero", "signs": "agree"}, "of_which_zero_point_kJ_mol": -0.4, "reaction_entropy_at_298_K_J_mol_K": 17.3, "ωB97M-V_reaction_free_energy_at_1_bar_kJ_mol": {"100 °C": -1.0, "200 °C": -2.8, "300 °C": -4.7, "400 °C": -6.6}, "paths": [{"whole_spin": "singlet", "tries": 192, "path": "The lowest found. A lower one may exist.", "stages": [{"saddle_between": "the reactants' complex and the products' complex, by descents in DFT", "imaginary_mode_cm-1": "163i", "enthalpy_over_the_free_reactants_at_298_K_kJ_mol": {"ωB97M-V": 11.6, "PW6B95-D3(BJ)": 6.4, "PBE0-D3(BJ)": 4.1, "r²SCAN-D4": 8.7, "CCSD(T)": 9.9, "range": "7.5 kJ/mol, 92% of their mean size", "signs": "agree"}, "of_which_zero_point_kJ_mol": 2.6, "entropy_at_298_K_J_mol_K": -166.5, "parting": ["Sc–Br 2.54 Å, order 0.67", "Si–Cl 2.36 Å, order 0.62"], "forming": ["Sc–Cl 2.43 Å, order 0.61", "Si–Br 2.60 Å, order 0.56"], "charge_on_the_first_reactants_atoms_e": -0.06, "structure_Å": "Sc 0.00 0.00 0.00; Br -1.18 0.82 1.94; Br 1.76 -1.77 0.48; Br 0.79 1.59 -1.63; Cl -1.06 -1.86 -1.14; Si 0.95 -2.97 -1.68; H 1.57 -1.92 -2.50; H 0.02 -3.83 -2.42; Cl 2.27 -4.45 -1.13"}], "lowest_complexes_found": [{"what": "the reactants' complex", "enthalpy_over_the_free_reactants_at_298_K_kJ_mol": {"ωB97M-V": -67.8, "PW6B95-D3(BJ)": -69.5, "PBE0-D3(BJ)": -69.1, "r²SCAN-D4": -65.7, "range": "3.8 kJ/mol, 6% of their mean size", "signs": "agree"}, "entropy_at_298_K_J_mol_K": -152.4, "parting": ["Sc–Br 2.44 Å, order 0.99", "Si–Cl 2.12 Å, order 0.90"], "forming": ["Sc–Cl 2.56 Å, order 0.42", "Si–Br 3.43 Å, order 0.07"], "charge_on_the_first_reactants_atoms_e": -0.25}]}], "rates": {"°C": [100, 200, 300, 400], "log10_rate_constant_cm3_per_molecule_and_s": {"ωB97M-V": [-16.8, -16.4, -16.0, -15.8], "PW6B95-D3(BJ)": [-16.1, -15.8, -15.6, -15.4], "PBE0-D3(BJ)": [-15.8, -15.5, -15.4, -15.2], "r²SCAN-D4": [-16.4, -16.0, -15.8, -15.6], "CCSD(T)": [-16.6, -16.2, -15.9, -15.7], "range": [1.0, 0.9, 0.6, 0.6]}, "ωB97M-V_log10_chance_per_collision": [-7.2, -6.8, -6.5, -6.3], "ωB97M-V_limited_at_300_°C_by": "a saddle", "ωB97M-V_tunnelling_factor_at_the_highest_saddle": [1.0, 1.0, 1.0, 1.0]}, "run_times": ["search over shapes, conformers and spins, with the learned potential OrbMol-v2, 4 runs (4 to 5 atoms): 13 to 20 s each on 4 vCPUs (AMD EPYC, Intel Xeon).", "ωB97X-D3(BJ) relaxations and vibrations, and single points in four functionals, in PySCF, 2 runs (4 atoms): 132 to 147 s each on 8 vCPUs (AMD EPYC).", "ωB97X-D3(BJ) relaxations and vibrations, and single points in four functionals, in PySCF, 2 runs (5 atoms): 66 to 103 s each on 4 vCPUs (AMD EPYC).", "search for a reaction's path, with the learned potential OrbMol-v2, 2 runs (9 atoms): 182 to 235 s each on 16 vCPUs (AMD EPYC).", "ωB97X-D3(BJ) saddle search and vibrations, and single points in four functionals, in PySCF (9 atoms): 1,622 s on 16 vCPUs (AMD EPYC).", "ωB97X-D3(BJ) relaxation of a complex, its vibrations, and single points in four functionals, in PySCF (9 atoms): 955 s on 16 vCPUs (AMD EPYC).", "CCSD(T) in a triple-zeta basis, and MP2 in that and a quadruple-zeta one, in PySCF (9 atoms): 2,897 s on 32 vCPUs (AMD EPYC).", "CCSD(T) in a triple-zeta basis, and MP2 in that and a quadruple-zeta one, in PySCF, 2 runs (4 atoms): 346 to 364 s each on 8 vCPUs (AMD EPYC).", "CCSD(T) in a triple-zeta basis, and MP2 in that and a quadruple-zeta one, in PySCF, 2 runs (5 atoms): 63 to 89 s each on 4 vCPUs (AMD EPYC)."]}